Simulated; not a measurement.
{"material": "Pmmn Ag₃Sn(001) on Fm-3m MgO(100)", "family": "metals on semiconductors and insulators", "design": {"substrate": "MgO", "film": "Ag3Sn", "fit": 1}, "method": "One abrupt interface between two stoichiometric slabs in vacuum, at 0 K, with the film strained to the substrate. Indices are on the axes of each space group's standard setting. Each crystal was relaxed beforehand in r²SCAN+rVV10 in VASP. The learned potential PET-MAD ranked its faces and endings, and with D3 chose the arrangement, and but for magnetic metals and some other magnets set the film's thinning and inner displacements and each slab's far face, which DFT holds as they are. r²SCAN+rVV10 in our DFT code (PAW, 480 eV, dipole correction) relaxed up to 6 Å on each side of the interface, and the same atoms of each slab alone, for up to three pairs of endings. The values are those of the pair with the highest work of separation less the cost of its two cuts, which is the potential's less what the bare slabs gain in DFT. Band edges are those of the unstrained bulk crystals in HSE06, plus any spin–orbit shift from r²SCAN in VASP, lined up by the atoms' potentials in each slab's middle, and followed to the interface along any field there.", "check_against_measurements": {"summary": "The barriers were compared with published measurements on 249 pairs, whatever face was measured and with a pair's two barriers related by its measured gap, and were 0.45 eV off for electrons and 0.53 for holes (root mean square), with the largest misses on wide gaps. Their differences between two substrates under one metal beat predicting none, though for electrons only narrowly without the gaps of over 5 eV, but those between two metals on one substrate didn't: they were 0.44 eV off against 0.38, though 70% of those measured at 0.2 eV or more had the right sign. The works were compared with those of 62 pairs, mostly from liquid drops on ceramics or glass and then raised by 28% (the median by which the solid metals' calculated surface energies exceed their liquids' measured surface tensions), and were 0.76 J/m² too high on average, most of all on nitrides, SiC and diamond, and their differences were worse than predicting none (1.04 against 0.54 J/m²). The dipole is unchecked. Where two metals' barriers were calculated to differ by 0.65 eV or more, the measured difference was typically a third of that, so a ranking of metals is the calculation's, and may not hold in real contacts. The 25 electron barriers that were calculated at 0.6 eV or less, with 1.5 eV or more for holes, were 0.5 eV too low on average. About a fifth of the library was added after this comparison: most of its magnets, ordered alloys and semimetals, every crystal of over 24 atoms, and those with Pr, Nd or a noble gas. Eleven electron barriers with those metals, seven of them Cr's, were then 0.77 eV off, or 0.43 without Cr on BN, which was 2.2 eV too low. Three more were stopped unfinished.", "properties": {"electron barrier": {"bar": "missed, with an error in a change of substrate of 0.63 eV, against a bar of 0.40 and 1.31 for predicting no change", "least_change_taken_as_resolved": "0.65 eV"}, "hole barrier": {"bar": "missed, with an error in a change of substrate of 0.80 eV, against a bar of 0.40 and 1.71 for predicting no change", "least_change_taken_as_resolved": "0.8 eV"}}, "failed": {"a barrier's change between two metals on one substrate": "an error of 0.44 eV, against a bar of 0.40 and 0.38 for predicting no change", "work of separation": "an error in a change of 1.04 J/m², against a bar of 0.45 and 0.54 for predicting no change"}}, "known_limit": "Against measurements of liquid metals on crystals with a gap, this method's works of separation did worse than predicting no change. They are those of ideal, clean faces, and can be many times the measured ones, above all on diamond, SiC and nitrides. Our DFT code often warns that a k-mesh, which is shifted off Γ, lacks the crystal's symmetry. For 107 bulk crystals with that warning, the HSE06 gaps were within 0.1 eV of VASP's. Its effect on the slabs is untested.", "warnings": ["Nothing tests how far the two crystals would react in time, or whether this interface could be grown. Other faces, endings or oxygen contents can give very different values."], "substrate": {"formula": "MgO", "space_group": "Fm-3m", "lattice_lengths_A": [4.185, 4.185, 4.185], "face": "(100)", "cells_in_the_ending": 1, "outer_planes_before_relaxing": "MgO, MgO at 2.1 Å", "on_the_relaxed_bare_face": "each element's outermost atom lies at a depth of 0.0 Å for O and 0.0 Å for Mg", "hse06_gap_eV": 6.69, "r2scan_rvv10_gap_without_spin_orbit_coupling_eV": 5.78, "spin_orbit_coupling_included": false, "bare_ionisation_energy_eV": 6.3, "bare_electron_affinity_eV": -0.39}, "film": {"formula": "Ag3Sn", "space_group": "Pmmn", "lattice_lengths_A": [4.764, 6.022, 5.165], "face": "(001)", "cells_in_the_ending": 1, "outer_planes_before_relaxing": "AgSn, Ag₂ at 0.9 Å, Ag₂ at 2.6 Å", "on_the_relaxed_bare_face": "each element's outermost atom lies at a depth of 0.0 Å for Sn and 0.2 Å for Ag", "note": "The lattice lengths are the unstrained crystal's, and the bare levels the strained film's.", "bare_work_function_eV": 4.4}, "fit": "3 cells of Ag₃Sn(001) on 10 of MgO(100), with [010] along [011], in 87.6 Å² and 252 atoms; the film is strained by +3.5% and −1.7% in the plane and −0.7% along its normal", "values": {"electron_barrier_eV": 3.49, "hole_barrier_eV": 3.2, "work_of_separation_J_per_m2": 0.58, "shortest_distance_across_A": 2.48, "interface_dipole_eV": 1.3}, "standard_errors": {}, "definitions": {"electron_barrier_eV": "The substrate's conduction edge less the Fermi level.", "hole_barrier_eV": "The Fermi level less the substrate's valence edge.", "work_of_separation_J_per_m2": "The energy to part the interface into two relaxed slabs, with the film still strained.", "shortest_distance_across_A": "The shortest distance between an atom of the substrate and one of the film.", "interface_dipole_eV": "How far joining raises the film's levels against the substrate's, from where a common vacuum level puts them."}, "search": ["the learned potential PET-MAD, with D3's dispersion, relaxed 32 placings, and has a work of separation of 0.74 J/m² for this one", "MgO ends, before relaxing and in one cell of its face, in MgO, MgO at 2.1 Å", "Ag₃Sn ends, before relaxing and in one cell of its face, in AgSn, Ag₂ at 0.9 Å, Ag₂ at 2.6 Å"], "other_endings": [], "bonding": "shortest distance across 2.48 Å (Sn–O, the film's atom first); contacts within 1.17 times their covalent radii and 0.7 Å of both atoms' shortest: Ag–Mg 4.6 per nm² at 3.17 Å, Sn–Mg 4.6 per nm² at 3.22 Å", "structure": {"cell_A": [[5.918, 0.0, 0.0], [0.0, 14.795, 0.0], [0.0, 0.0, 48.0]], "symbols": "Mg O Mg O Mg O Mg O Mg O Mg O Mg O Mg O Mg O Mg O Mg O Mg O Mg O Mg O Mg O Mg O Mg O Mg O Mg O Mg O Mg O Mg O Mg O Mg O Mg O Mg O Mg O Mg O Mg O Mg O Mg O Mg O Mg O Mg O Mg O Mg O Mg O Mg O Mg O Mg O Mg O Mg O Mg O Mg O Mg O Mg O Mg O Mg O Mg O Mg O Mg O Mg O Mg O Mg O Mg O Mg O Mg O Mg O Mg O Mg O Mg O Mg O Mg O Mg O Mg O Mg O Mg O Mg O Mg O Mg O Mg O Mg O Mg O Mg O Mg O Mg O Mg O Mg O Mg O Mg O Mg O Mg O Mg O Mg O Mg O Mg O Mg O Mg O Mg O Mg O Sn Ag Ag Ag Ag Ag Ag Sn Sn Ag Ag Ag Ag Ag Ag Sn Sn Ag Ag Ag Ag Ag Ag Sn Sn Ag Ag Ag Ag Ag Ag Sn Sn Ag Ag Ag Ag Ag Ag Sn Sn Ag Ag Ag Ag Ag Ag Sn Sn Ag Ag Ag Ag Ag Ag Sn Sn Ag Ag Ag Ag Ag Ag Sn Sn Ag Ag Ag Ag Ag Ag Sn", "substrate_atoms": 180, "positions_from_the_learned_potential_A": [[5.92, 14.8, 7.47], [1.48, 1.48, 7.45], [1.48, 1.48, 9.56], [5.92, 14.79, 9.57], [2.96, 2.96, 11.65], [1.48, 1.48, 11.67], [1.48, 1.48, 13.75], [0.0, 2.96, 13.75], [0.0, 0.0, 15.84], [1.48, 1.48, 15.84], [1.48, 1.48, 17.93], [2.96, 0.0, 17.93], [0.0, 0.0, 20.04], [1.48, 1.48, 20.01], [1.48, 1.47, 22.14], [0.0, 0.0, 22.11], [0.0, 14.8, 24.29], [1.48, 1.48, 24.23], [5.92, 2.96, 7.47], [1.48, 4.44, 7.45], [1.48, 4.44, 9.56], [5.92, 2.96, 9.57], [2.96, 5.92, 11.65], [1.48, 4.44, 11.67], [1.48, 4.44, 13.75], [0.0, 5.92, 13.75], [0.0, 2.96, 15.84], [1.48, 4.44, 15.84], [1.48, 4.44, 17.93], [2.96, 2.96, 17.93], [0.0, 2.96, 20.04], [1.48, 4.44, 20.01], [1.48, 4.44, 22.13], [0.0, 2.96, 22.1], [0.0, 2.98, 24.23], [1.48, 4.44, 24.19], [5.92, 5.92, 7.47], [1.48, 7.4, 7.45], [1.48, 7.4, 9.56], [5.92, 5.92, 9.57], [2.96, 8.88, 11.65], [1.48, 7.4, 11.67], [1.48, 7.4, 13.75], [0.0, 8.88, 13.75], [0.0, 5.92, 15.84], [1.48, 7.4, 15.84], [1.48, 7.4, 17.93], [2.96, 5.92, 17.93], [0.0, 5.92, 20.04], [1.48, 7.4, 20.01], [1.48, 7.4, 22.13], [0.0, 5.93, 22.11], [0.01, 5.9, 24.25], [1.48, 7.4, 24.22], [5.92, 8.88, 7.47], [1.48, 10.36, 7.45], [1.48, 10.36, 9.56], [5.92, 8.88, 9.57], [2.96, 11.84, 11.65], [1.48, 10.36, 11.67], [1.48, 10.36, 13.75], [5.92, 11.84, 13.75], [0.0, 8.88, 15.84], [1.48, 10.36, 15.84], [1.48, 10.36, 17.93], [2.96, 8.88, 17.93], [0.0, 8.88, 20.04], [1.48, 10.36, 20.01], [1.48, 10.36, 22.13], [0.0, 8.87, 22.11], [0.01, 8.9, 24.25], [1.48, 10.36, 24.19], [5.92, 11.84, 7.47], [1.48, 13.32, 7.45], [1.48, 13.32, 9.56], [5.92, 11.84, 9.57], [2.96, 14.8, 11.65], [1.48, 13.32, 11.67], [1.48, 13.32, 13.75], [0.0, 14.8, 13.75], [5.92, 11.84, 15.84], [1.48, 13.32, 15.84], [1.48, 13.32, 17.93], [2.96, 11.84, 17.93], [0.0, 11.84, 20.04], [1.48, 13.32, 20.01], [1.48, 13.32, 22.14], [0.0, 11.84, 22.1], [0.0, 11.82, 24.23], [1.48, 13.31, 24.23], [2.96, 14.8, 7.47], [4.44, 1.48, 7.45], [4.44, 1.48, 9.56], [2.96, 14.79, 9.57], [5.92, 2.96, 11.65], [4.44, 1.48, 11.67], [4.44, 1.48, 13.75], [2.96, 2.96, 13.75], [2.96, 0.0, 15.84], [4.44, 1.48, 15.84], [4.44, 1.48, 17.93], [5.92, 0.0, 17.93], [2.96, 14.8, 20.04], [4.44, 1.48, 20.01], [4.44, 1.47, 22.14], [2.96, 0.0, 22.11], [2.96, 0.0, 24.29], [4.44, 1.48, 24.2], [2.96, 2.96, 7.47], [4.44, 4.44, 7.45], [4.44, 4.44, 9.56], [2.96, 2.96, 9.57], [5.92, 5.92, 11.65], [4.44, 4.44, 11.67], [4.44, 4.44, 13.75], [2.96, 5.92, 13.75], [2.96, 2.96, 15.84], [4.44, 4.44, 15.84], [4.44, 4.44, 17.93], [5.92, 2.96, 17.93], [2.96, 2.96, 20.04], [4.44, 4.44, 20.01], [4.44, 4.44, 22.12], [2.96, 2.96, 22.1], [2.96, 2.98, 24.23], [4.44, 4.45, 24.17], [2.96, 5.92, 7.47], [4.44, 7.4, 7.45], [4.44, 7.4, 9.56], [2.96, 5.92, 9.57], [5.92, 8.88, 11.65], [4.44, 7.4, 11.67], [4.44, 7.4, 13.75], [2.96, 8.88, 13.75], [2.96, 5.92, 15.84], [4.44, 7.4, 15.84], [4.44, 7.4, 17.93], [5.92, 5.92, 17.93], [2.96, 5.92, 20.04], [4.44, 7.4, 20.01], [4.44, 7.4, 22.13], [2.96, 5.93, 22.11], [2.96, 5.9, 24.25], [4.44, 7.4, 24.23], [2.96, 8.88, 7.47], [4.44, 10.36, 7.45], [4.44, 10.36, 9.56], [2.96, 8.88, 9.57], [5.92, 11.84, 11.65], [4.44, 10.36, 11.67], [4.44, 10.36, 13.75], [2.96, 11.84, 13.75], [2.96, 8.88, 15.84], [4.44, 10.36, 15.84], [4.44, 10.36, 17.93], [5.92, 8.88, 17.93], [2.96, 8.88, 20.04], [4.44, 10.36, 20.01], [4.44, 10.36, 22.12], [2.96, 8.87, 22.11], [2.96, 8.9, 24.25], [4.44, 10.35, 24.17], [2.96, 11.84, 7.47], [4.44, 13.32, 7.45], [4.44, 13.32, 9.56], [2.96, 11.84, 9.57], [5.92, 14.8, 11.65], [4.44, 13.32, 11.67], [4.44, 13.32, 13.75], [2.96, 14.8, 13.75], [2.96, 11.84, 15.84], [4.44, 13.32, 15.84], [4.44, 13.32, 17.93], [5.92, 11.84, 17.93], [2.96, 11.84, 20.04], [4.44, 13.32, 20.01], [4.44, 13.32, 22.14], [2.96, 11.84, 22.1], [2.96, 11.82, 24.23], [4.44, 13.32, 24.2], [1.47, 0.01, 40.55], [4.44, 0.0, 40.32], [2.93, 12.34, 39.67], [0.02, 12.34, 39.66], [2.93, 0.01, 37.93], [0.02, 0.0, 37.93], [1.48, 12.33, 37.13], [4.43, 12.33, 37.07], [1.48, 0.0, 35.37], [4.43, 0.0, 35.34], [2.95, 12.33, 34.5], [5.92, 12.33, 34.5], [2.96, 0.0, 32.82], [5.91, 0.0, 32.83], [1.48, 12.33, 31.98], [4.44, 12.33, 31.95], [1.48, 0.0, 30.25], [4.44, 0.01, 30.23], [2.95, 12.31, 29.46], [0.0, 12.31, 29.46], [2.97, 0.0, 27.69], [5.91, 0.0, 27.69], [1.48, 12.4, 26.96], [4.44, 12.4, 27.01], [1.47, 4.95, 40.55], [4.44, 4.94, 40.32], [2.93, 2.48, 39.67], [0.02, 2.47, 39.66], [2.93, 4.94, 37.93], [0.02, 4.93, 37.93], [1.48, 2.47, 37.13], [4.43, 2.47, 37.07], [1.48, 4.93, 35.37], [4.43, 4.93, 35.34], [2.95, 2.47, 34.5], [5.92, 2.47, 34.5], [2.96, 4.93, 32.82], [5.91, 4.94, 32.83], [1.48, 2.47, 31.98], [4.44, 2.47, 31.95], [1.48, 4.95, 30.2], [4.44, 4.95, 30.15], [2.95, 2.49, 29.46], [0.0, 2.5, 29.46], [2.95, 4.93, 27.56], [0.01, 4.93, 27.54], [1.48, 2.4, 26.97], [4.44, 2.4, 27.01], [1.47, 9.88, 40.55], [4.44, 9.87, 40.32], [2.93, 7.41, 39.67], [0.02, 7.4, 39.66], [2.93, 9.87, 37.93], [0.02, 9.87, 37.93], [1.48, 7.4, 37.13], [4.43, 7.4, 37.07], [1.48, 9.87, 35.37], [4.43, 9.87, 35.34], [2.95, 7.4, 34.5], [5.92, 7.4, 34.5], [2.96, 9.87, 32.82], [5.91, 9.87, 32.83], [1.48, 7.4, 31.98], [4.44, 7.4, 31.95], [1.48, 9.85, 30.2], [4.44, 9.85, 30.15], [2.95, 7.4, 29.42], [0.01, 7.41, 29.42], [2.96, 9.87, 27.54], [0.01, 9.86, 27.55], [1.49, 7.4, 26.9], [4.44, 7.4, 26.91]], "relaxed_positions_A": [[5.92, 14.8, 7.47], [1.48, 1.48, 7.45], [1.48, 1.48, 9.56], [5.92, 14.79, 9.57], [2.96, 2.96, 11.65], [1.48, 1.48, 11.67], [1.48, 1.48, 13.75], [0.0, 2.96, 13.75], [0.0, 0.0, 15.84], [1.48, 1.48, 15.84], [1.48, 1.48, 17.93], [2.96, 0.0, 17.93], [0.0, -0.0, 20.04], [1.48, 1.48, 20.03], [1.48, 1.48, 22.14], [0.0, -0.0, 22.15], [0.0, 14.8, 24.29], [1.48, 1.49, 24.27], [5.92, 2.96, 7.47], [1.48, 4.44, 7.45], [1.48, 4.44, 9.56], [5.92, 2.96, 9.57], [2.96, 5.92, 11.65], [1.48, 4.44, 11.67], [1.48, 4.44, 13.75], [0.0, 5.92, 13.75], [0.0, 2.96, 15.84], [1.48, 4.44, 15.84], [1.48, 4.44, 17.93], [2.96, 2.96, 17.93], [0.0, 2.96, 20.04], [1.48, 4.44, 20.04], [1.48, 4.44, 22.13], [0.0, 2.96, 22.12], [0.0, 2.98, 24.22], [1.48, 4.44, 24.21], [5.92, 5.92, 7.47], [1.48, 7.4, 7.45], [1.48, 7.4, 9.56], [5.92, 5.92, 9.57], [2.96, 8.88, 11.65], [1.48, 7.4, 11.67], [1.48, 7.4, 13.75], [0.0, 8.88, 13.75], [0.0, 5.92, 15.84], [1.48, 7.4, 15.84], [1.48, 7.4, 17.93], [2.96, 5.92, 17.93], [0.0, 5.92, 20.03], [1.48, 7.4, 20.03], [1.48, 7.4, 22.14], [-0.0, 5.93, 22.14], [0.01, 5.88, 24.25], [1.48, 7.4, 24.29], [5.92, 8.88, 7.47], [1.48, 10.36, 7.45], [1.48, 10.36, 9.56], [5.92, 8.88, 9.57], [2.96, 11.84, 11.65], [1.48, 10.36, 11.67], [1.48, 10.36, 13.75], [5.92, 11.84, 13.75], [0.0, 8.88, 15.84], [1.48, 10.36, 15.84], [1.48, 10.36, 17.93], [2.96, 8.88, 17.93], [0.0, 8.88, 20.03], [1.48, 10.35, 20.04], [1.48, 10.36, 22.13], [-0.0, 8.86, 22.14], [0.01, 8.92, 24.25], [1.48, 10.36, 24.21], [5.92, 11.84, 7.47], [1.48, 13.32, 7.45], [1.48, 13.32, 9.56], [5.92, 11.84, 9.57], [2.96, 14.8, 11.65], [1.48, 13.32, 11.67], [1.48, 13.32, 13.75], [0.0, 14.8, 13.75], [5.92, 11.84, 15.84], [1.48, 13.32, 15.84], [1.48, 13.32, 17.93], [2.96, 11.84, 17.93], [0.0, 11.84, 20.04], [1.48, 13.32, 20.03], [1.48, 13.32, 22.14], [0.0, 11.84, 22.12], [0.0, 11.82, 24.22], [1.48, 13.31, 24.27], [2.96, 14.8, 7.47], [4.44, 1.48, 7.45], [4.44, 1.48, 9.56], [2.96, 14.79, 9.57], [5.92, 2.96, 11.65], [4.44, 1.48, 11.67], [4.44, 1.48, 13.75], [2.96, 2.96, 13.75], [2.96, 0.0, 15.84], [4.44, 1.48, 15.84], [4.44, 1.48, 17.93], [5.92, 0.0, 17.93], [2.96, 14.8, 20.04], [4.44, 1.48, 20.04], [4.44, 1.48, 22.14], [2.96, -0.0, 22.15], [2.96, 0.0, 24.29], [4.44, 1.49, 24.25], [2.96, 2.96, 7.47], [4.44, 4.44, 7.45], [4.44, 4.44, 9.56], [2.96, 2.96, 9.57], [5.92, 5.92, 11.65], [4.44, 4.44, 11.67], [4.44, 4.44, 13.75], [2.96, 5.92, 13.75], [2.96, 2.96, 15.84], [4.44, 4.44, 15.84], [4.44, 4.44, 17.93], [5.92, 2.96, 17.93], [2.96, 2.96, 20.04], [4.44, 4.44, 20.04], [4.44, 4.44, 22.13], [2.96, 2.96, 22.12], [2.96, 2.98, 24.22], [4.44, 4.45, 24.19], [2.96, 5.92, 7.47], [4.44, 7.4, 7.45], [4.44, 7.4, 9.56], [2.96, 5.92, 9.57], [5.92, 8.88, 11.65], [4.44, 7.4, 11.67], [4.44, 7.4, 13.75], [2.96, 8.88, 13.75], [2.96, 5.92, 15.84], [4.44, 7.4, 15.84], [4.44, 7.4, 17.93], [5.92, 5.92, 17.93], [2.96, 5.92, 20.03], [4.44, 7.4, 20.03], [4.44, 7.4, 22.13], [2.96, 5.93, 22.14], [2.95, 5.88, 24.25], [4.44, 7.4, 24.36], [2.96, 8.88, 7.47], [4.44, 10.36, 7.45], [4.44, 10.36, 9.56], [2.96, 8.88, 9.57], [5.92, 11.84, 11.65], [4.44, 10.36, 11.67], [4.44, 10.36, 13.75], [2.96, 11.84, 13.75], [2.96, 8.88, 15.84], [4.44, 10.36, 15.84], [4.44, 10.36, 17.93], [5.92, 8.88, 17.93], [2.96, 8.88, 20.03], [4.44, 10.35, 20.04], [4.44, 10.36, 22.13], [2.96, 8.86, 22.14], [2.95, 8.92, 24.25], [4.44, 10.35, 24.19], [2.96, 11.84, 7.47], [4.44, 13.32, 7.45], [4.44, 13.32, 9.56], [2.96, 11.84, 9.57], [5.92, 14.8, 11.65], [4.44, 13.32, 11.67], [4.44, 13.32, 13.75], [2.96, 14.8, 13.75], [2.96, 11.84, 15.84], [4.44, 13.32, 15.84], [4.44, 13.32, 17.93], [5.92, 11.84, 17.93], [2.96, 11.84, 20.04], [4.44, 13.32, 20.04], [4.44, 13.32, 22.14], [2.96, 11.84, 22.12], [2.96, 11.82, 24.22], [4.44, 13.31, 24.25], [1.48, 0.02, 40.56], [4.44, 0.01, 40.33], [2.93, 12.34, 39.68], [0.02, 12.34, 39.68], [2.93, 0.01, 37.94], [0.02, 0.0, 37.94], [1.48, 12.34, 37.14], [4.44, 12.33, 37.08], [1.48, 0.0, 35.38], [4.44, 0.0, 35.35], [2.96, 12.33, 34.51], [5.92, 12.33, 34.51], [2.96, 0.0, 32.84], [5.91, 0.01, 32.84], [1.48, 12.33, 31.99], [4.44, 12.33, 31.97], [1.48, 0.0, 30.25], [4.44, 0.0, 30.27], [2.95, 12.31, 29.45], [0.01, 12.31, 29.45], [2.98, 0.0, 27.75], [5.9, 0.0, 27.75], [1.48, 12.41, 26.96], [4.44, 12.42, 27.01], [1.48, 4.95, 40.56], [4.44, 4.94, 40.33], [2.93, 2.48, 39.68], [0.02, 2.47, 39.68], [2.93, 4.94, 37.94], [0.02, 4.94, 37.94], [1.48, 2.47, 37.14], [4.44, 2.47, 37.08], [1.48, 4.93, 35.38], [4.44, 4.94, 35.35], [2.96, 2.47, 34.51], [5.92, 2.47, 34.51], [2.96, 4.94, 32.84], [5.91, 4.94, 32.84], [1.48, 2.47, 31.99], [4.44, 2.47, 31.97], [1.48, 4.95, 30.18], [4.44, 4.95, 30.18], [2.95, 2.49, 29.45], [0.01, 2.49, 29.45], [2.97, 4.93, 27.6], [-0.01, 4.93, 27.59], [1.48, 2.39, 26.96], [4.44, 2.38, 27.01], [1.48, 9.88, 40.56], [4.44, 9.87, 40.33], [2.93, 7.41, 39.68], [0.02, 7.41, 39.68], [2.93, 9.87, 37.94], [0.02, 9.87, 37.94], [1.48, 7.4, 37.14], [4.44, 7.4, 37.08], [1.48, 9.87, 35.38], [4.44, 9.87, 35.35], [2.96, 7.4, 34.51], [5.92, 7.4, 34.51], [2.96, 9.87, 32.84], [5.91, 9.87, 32.84], [1.48, 7.4, 31.99], [4.44, 7.4, 31.97], [1.48, 9.86, 30.18], [4.44, 9.85, 30.18], [2.95, 7.4, 29.4], [0.01, 7.4, 29.4], [2.97, 9.87, 27.59], [-0.01, 9.87, 27.59], [1.48, 7.4, 26.89], [4.44, 7.4, 26.84]], "largest_force_eV_per_A": 0.041}, "run_times": ["structure search with the learned potential PET-MAD and D3 (252 atoms): 290 s on 16 vCPUs (AMD EPYC).", "r²SCAN+rVV10 potentials and edges of a bulk crystal in our DFT code (2 atoms): 6 s on 16 vCPUs (Intel Xeon).", "HSE06 band edges of a bulk crystal in our DFT code (2 atoms): 4 s on 16 vCPUs (AMD EPYC).", "r²SCAN+rVV10 relaxation of a slab in our DFT code, 3 runs (72 to 252 atoms): 114 to 1,968 s each on 16 vCPUs (AMD EPYC, Intel Xeon).", "r²SCAN+rVV10 single point of a slab in our DFT code, 3 runs (72 to 252 atoms): 74 to 482 s each on 16 vCPUs (AMD EPYC)."]}